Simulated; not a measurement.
{"material": "P4mm PbTiO₃(210) on I-42m Cu₂ZnSiTe₄(001)", "family": "junctions of semiconductors and insulators", "design": {"substrate": "Cu2ZnSiTe4", "film": "PbTiO3", "fit": 1}, "method": "One abrupt interface between two stoichiometric slabs in vacuum, at 0 K, with the film strained to the substrate. Indices are on the axes of each space group's standard setting. Each crystal was relaxed beforehand in r²SCAN+rVV10 in VASP. The learned potential PET-MAD ranked its faces and endings, and with D3 chose the arrangement, and but for magnetic metals and some other magnets set the film's thinning and inner displacements and each slab's far face, which DFT holds as they are. r²SCAN+rVV10 in our DFT code (PAW, 480 eV, dipole correction) relaxed up to 6 Å on each side of the interface, and the same atoms of each slab alone, for up to three pairs of endings. The values are those of the pair with the highest work of separation less the cost of its two cuts, which is the potential's less what the bare slabs gain in DFT. Band edges are those of the unstrained bulk crystals in HSE06, plus any spin–orbit shift from r²SCAN in VASP, lined up by the atoms' potentials in each slab's middle, and followed to the interface along any field there.", "check_against_measurements": {"summary": "The valence offsets were compared with published measurements on 103 pairs, whatever face was measured, and the conduction offsets on 40, many of them derived from measured gaps. They were 0.91 and 0.93 eV off (root mean square). Half of the valence offsets were within 0.38 eV, but 19 missed by over 1 eV, and the worst by 3.9 eV. Sorted afterwards, those with a face that is said to be made neutral by a partly filled plane, or with a warning of a field, did no better than predicting no change, and those with a gap of over 6 eV were about 1.2 eV off. The work and the dipole are unchecked. About a fifth of the library was added after this comparison: most of its magnets, ordered alloys and semimetals, every crystal of over 24 atoms, and those with Pr, Nd or a noble gas.", "properties": {"valence offset": {"bar": "missed, with a mean error in a change of 0.92 eV, against a bar of 0.35 and 1.76 for predicting no change", "least_change_taken_as_resolved": "0.95 eV"}, "conduction offset": {"bar": "missed, with a mean error in a change of 0.70 eV, against a bar of 0.35 and 1.42 for predicting no change", "least_change_taken_as_resolved": "0.95 eV"}}}, "warnings": ["Nothing tests whether the two crystals would react, or whether this interface could be grown. Other faces, endings or oxygen contents can give very different values."], "caution": "Some of these results are doubtful; see the notes after them.", "substrate": {"formula": "Cu2ZnSiTe4", "space_group": "I-42m", "lattice_lengths_A": [5.952, 5.952, 11.845], "face": "(001)", "cells_in_the_ending": 1, "outer_planes_before_relaxing": "Cu, Te₂ at 1.4 Å, ZnSi at 3.0 Å", "hse06_gap_eV": 0.88, "r2scan_rvv10_gap_without_spin_orbit_coupling_eV": 0.5, "spin_orbit_coupling_included": true, "bare_ionisation_energy_eV": 4.72, "bare_electron_affinity_eV": 3.84}, "film": {"formula": "PbTiO3", "space_group": "P4mm", "lattice_lengths_A": [3.895, 3.895, 4.133], "face": "(210)", "cells_in_the_ending": 1, "outer_planes_before_relaxing": "TiO₂, PbO at 0.9 Å, TiO₂ at 1.7 Å, PbO at 2.6 Å", "note": "The lattice lengths are the unstrained crystal's, and the bare levels the strained film's.", "hse06_gap_eV": 2.86, "r2scan_rvv10_gap_without_spin_orbit_coupling_eV": 2.0, "spin_orbit_coupling_included": true, "bare_ionisation_energy_eV": 6.03, "bare_electron_affinity_eV": 3.17}, "fit": "2 cells of PbTiO₃(210) on 2 of Cu₂ZnSiTe₄(001), with [001] along [110], in 70.9 Å² and 174 atoms; the film is strained by +1.8% and −3.4% in the plane and +0.9% along its normal", "values": {"valence_offset_eV": -1.45, "conduction_offset_eV": 0.52, "work_of_separation_J_per_m2": 0.82, "shortest_distance_across_A": 1.89, "interface_dipole_eV": -0.15, "alignment": "straddling (type I), with the lower conduction edge in Cu₂ZnSiTe₄ and the higher valence edge in Cu₂ZnSiTe₄"}, "standard_errors": {}, "definitions": {"valence_offset_eV": "The film's valence edge less the substrate's.", "conduction_offset_eV": "The film's conduction edge less the substrate's.", "work_of_separation_J_per_m2": "The energy to part the interface into two relaxed slabs, with the film still strained.", "shortest_distance_across_A": "The shortest distance between an atom of the substrate and one of the film.", "interface_dipole_eV": "How far joining raises the film's levels against the substrate's, from where a common vacuum level puts them."}, "search": ["the learned potential PET-MAD, with D3's dispersion, relaxed 64 placings of 2 pairs of endings, and has a work of separation of 0.83 J/m² for this one", "Cu₂ZnSiTe₄ ends, before relaxing and in one cell of its face, in Cu, Te₂ at 1.4 Å, ZnSi at 3.0 Å", "PbTiO₃ ends, before relaxing and in one cell of its face, in TiO₂, PbO at 0.9 Å, TiO₂ at 1.7 Å, PbO at 2.6 Å"], "other_endings": ["in the same DFT with PbTiO₃ ending in PbO, TiO₂ at 0.9 Å, PbO at 1.7 Å, TiO₂ at 2.6 Å, which ranks 0.16 J/m² behind: valence offset −1.72 eV, conduction offset +0.26 eV, dipole −1.05 eV and work of separation 0.67 J/m² (its joined cell's furthest atom, of Pb, moved 1.16 Å; less sure, for a rearranged bare slab)"], "bonding": "shortest distance across 1.89 Å (O–Cu, the film's atom first); contacts within 1.17 times their covalent radii and 0.7 Å of both atoms' shortest: O–Cu 2.8 per nm² at 1.89–1.91 Å, Ti–Te 2.8 per nm² at 3.19–3.25 Å", "structure": {"cell_A": [[5.952, 5.952, 0.0], [-5.952, 5.952, 0.0], [0.0, 0.0, 56.0]], "symbols": "Cu Te Te Zn Si Te Te Cu Cu Te Te Zn Si Te Te Cu Cu Te Te Zn Si Te Te Cu Cu Te Te Zn Si Te Te Cu Cu Te Te Zn Si Te Te Cu Cu Te Te Zn Si Te Te Cu Cu Te Te Zn Si Te Te Cu Cu Te Te Zn Si Te Te Cu Pb O Ti O O Pb O Ti O O Pb O Ti O O Pb O Ti O O Pb O Ti O O Pb O Ti O O Pb O Ti O O Pb O Ti O O Pb O Ti O O Pb O Ti O O Pb O Ti O O Pb O Ti O O Pb O Ti O O Pb O Ti O O Pb O Ti O O Pb O Ti O O Pb O Ti O O Pb O Ti O O Pb O Ti O O Pb O Ti O O Pb O Ti O O Pb O Ti O O", "substrate_atoms": 64, "positions_from_the_learned_potential_A": [[2.96, 5.99, 6.95], [1.22, 4.36, 7.08], [-1.2, 7.56, 7.08], [-2.98, 8.92, 8.58], [5.95, 5.95, 8.66], [4.49, 4.51, 10.18], [-4.49, 7.39, 10.18], [-0.0, 8.93, 11.61], [2.98, 5.95, 11.61], [-1.54, 7.49, 13.04], [1.54, 4.42, 13.04], [5.95, 5.95, 14.57], [2.98, 2.98, 14.57], [1.54, 1.54, 16.11], [4.42, 4.42, 16.11], [2.98, 5.95, 17.53], [-0.0, 8.93, 17.53], [1.44, 4.51, 18.96], [-1.44, 7.39, 18.96], [2.98, 2.98, 20.5], [5.95, 5.95, 20.5], [4.51, 4.51, 22.03], [1.44, 1.44, 22.03], [-0.0, 8.93, 23.46], [2.98, 5.95, 23.46], [-1.56, 7.52, 24.91], [1.52, 4.42, 24.88], [-5.88, 6.02, 26.47], [2.96, 3.04, 26.45], [-4.24, 7.45, 28.06], [4.41, 4.53, 27.94], [-0.59, 2.35, 28.69], [-2.99, 5.99, 6.95], [1.22, 10.31, 7.08], [-1.2, 1.61, 7.08], [2.97, 8.92, 8.58], [-0.0, 5.95, 8.66], [-1.46, 4.51, 10.18], [1.46, 7.39, 10.18], [-0.0, 2.98, 11.61], [-2.98, 5.95, 11.61], [4.42, 7.49, 13.04], [1.54, 10.37, 13.04], [-0.0, 5.95, 14.57], [2.98, 8.93, 14.57], [1.54, 7.49, 16.11], [-1.54, 4.42, 16.11], [-2.98, 5.95, 17.53], [-0.0, 2.98, 17.53], [1.44, 10.46, 18.96], [4.51, 7.39, 18.96], [2.98, 8.93, 20.5], [-0.0, 5.95, 20.5], [-1.44, 4.51, 22.03], [1.44, 7.39, 22.03], [-0.0, 2.98, 23.46], [-2.98, 5.95, 23.46], [-1.49, 1.51, 24.86], [1.53, 10.37, 24.9], [-0.05, 5.92, 26.41], [2.97, 8.86, 26.38], [1.66, 7.28, 27.87], [-1.73, 4.47, 27.92], [0.18, 9.03, 28.87], [0.37, 6.55, 48.64], [1.38, 2.18, 49.05], [0.77, 3.32, 47.86], [1.84, 4.79, 47.97], [-2.57, 6.12, 48.01], [-1.87, 9.22, 47.84], [-0.79, 4.37, 47.52], [-1.79, 5.75, 46.4], [-0.35, 6.9, 46.45], [1.09, 2.47, 46.27], [1.68, 5.45, 45.29], [-3.07, 6.59, 45.35], [1.96, 2.08, 44.55], [3.18, 3.35, 44.5], [-1.25, 4.78, 44.59], [-0.68, 7.86, 43.68], [0.48, 3.0, 43.67], [-0.47, 4.47, 42.81], [0.83, 5.69, 42.8], [-3.66, 7.19, 42.81], [2.89, 4.28, 41.92], [-1.9, 5.38, 41.92], [-2.85, 6.86, 41.05], [-1.55, 8.07, 41.05], [-0.09, 3.61, 41.05], [0.51, 6.67, 40.17], [1.67, 1.81, 40.16], [0.72, 3.28, 39.29], [2.02, 4.5, 39.29], [-2.47, 6.0, 39.29], [-1.87, 9.05, 38.41], [-0.71, 4.19, 38.4], [-1.66, 5.67, 37.54], [-0.36, 6.88, 37.53], [1.1, 2.42, 37.54], [1.7, 5.47, 36.65], [-3.09, 6.57, 36.65], [1.91, 2.09, 35.78], [3.21, 3.31, 35.77], [-1.28, 4.81, 35.78], [-0.64, 7.83, 34.89], [0.48, 3.0, 34.83], [-0.51, 4.47, 34.03], [0.75, 5.71, 33.95], [-3.71, 7.18, 34.07], [3.0, 4.11, 33.3], [-1.96, 5.32, 33.23], [-2.78, 6.77, 32.17], [-1.49, 8.03, 32.41], [-0.16, 3.72, 32.0], [0.3, 6.78, 31.39], [1.77, 1.95, 31.43], [0.95, 3.28, 30.63], [2.01, 4.68, 30.34], [-2.19, 5.96, 30.71], [-2.6, 3.58, 48.64], [4.36, 5.15, 49.05], [3.74, 6.29, 47.86], [-1.13, 1.82, 47.97], [0.4, 9.1, 48.01], [-4.84, 6.25, 47.84], [2.18, 7.34, 47.52], [1.19, 8.72, 46.4], [-3.33, 3.92, 46.45], [4.07, 5.44, 46.27], [-1.3, 2.48, 45.29], [-0.1, 9.56, 45.35], [4.93, 5.06, 44.55], [0.21, 0.37, 44.5], [1.72, 7.76, 44.59], [-3.66, 4.88, 43.68], [3.46, 5.98, 43.67], [2.51, 7.45, 42.81], [-2.14, 2.72, 42.8], [-0.68, 10.16, 42.81], [-0.09, 1.31, 41.92], [1.08, 8.36, 41.92], [0.13, 9.83, 41.05], [-4.52, 5.1, 41.05], [2.89, 6.59, 41.05], [-2.47, 3.69, 40.17], [4.65, 4.79, 40.16], [3.7, 6.26, 39.29], [-0.95, 1.53, 39.29], [0.51, 8.97, 39.29], [-4.85, 6.07, 38.41], [2.27, 7.17, 38.4], [1.32, 8.64, 37.54], [-3.33, 3.91, 37.53], [4.08, 5.4, 37.54], [-1.28, 2.5, 36.65], [-0.11, 9.55, 36.65], [4.89, 5.07, 35.78], [0.24, 0.33, 35.77], [1.7, 7.78, 35.78], [-3.66, 4.87, 34.89], [3.43, 5.96, 34.87], [2.52, 7.45, 34.0], [-2.14, 2.7, 33.97], [-0.71, 10.17, 34.06], [0.03, 1.22, 33.18], [1.07, 8.39, 33.23], [0.22, 9.85, 32.24], [-4.47, 5.17, 32.34], [2.81, 6.64, 32.19], [-2.59, 3.73, 31.26], [4.68, 4.82, 31.49], [3.54, 5.92, 30.67], [4.47, 7.28, 30.01], [0.73, 8.99, 30.71]], "relaxed_positions_A": [[2.96, 5.99, 6.95], [1.22, 4.36, 7.08], [-1.2, 7.56, 7.08], [-2.98, 8.92, 8.58], [5.95, 5.95, 8.66], [4.49, 4.51, 10.18], [-4.49, 7.39, 10.18], [0.0, 8.93, 11.61], [2.98, 5.95, 11.61], [-1.54, 7.49, 13.04], [1.54, 4.42, 13.04], [5.95, 5.95, 14.57], [2.98, 2.98, 14.57], [1.54, 1.54, 16.11], [4.42, 4.42, 16.11], [2.98, 5.95, 17.53], [0.0, 8.93, 17.53], [1.44, 4.51, 18.96], [-1.44, 7.39, 18.96], [2.98, 2.98, 20.5], [5.95, 5.95, 20.5], [4.51, 4.51, 22.03], [1.44, 1.44, 22.03], [0.0, 8.93, 23.46], [2.98, 5.95, 23.46], [-1.55, 7.5, 24.9], [1.53, 4.41, 24.87], [-5.89, 6.01, 26.47], [2.99, 3.03, 26.45], [-4.22, 7.43, 28.06], [4.42, 4.51, 27.96], [-0.55, 2.32, 28.68], [-2.99, 5.99, 6.95], [1.22, 10.31, 7.08], [-1.2, 1.61, 7.08], [2.97, 8.92, 8.58], [-0.0, 5.95, 8.66], [-1.46, 4.51, 10.18], [1.46, 7.39, 10.18], [0.0, 2.98, 11.61], [-2.98, 5.95, 11.61], [4.42, 7.49, 13.04], [1.54, 10.37, 13.04], [0.0, 5.95, 14.57], [2.98, 8.93, 14.57], [1.54, 7.49, 16.11], [-1.54, 4.42, 16.11], [-2.98, 5.95, 17.53], [0.0, 2.98, 17.53], [1.44, 10.46, 18.96], [4.51, 7.39, 18.96], [2.98, 8.93, 20.5], [0.0, 5.95, 20.5], [-1.44, 4.51, 22.03], [1.44, 7.39, 22.03], [0.0, 2.98, 23.46], [-2.98, 5.95, 23.46], [-1.5, 1.52, 24.85], [1.53, 10.37, 24.89], [-0.03, 5.91, 26.4], [2.97, 8.87, 26.38], [1.69, 7.27, 27.88], [-1.69, 4.46, 27.94], [0.21, 9.01, 28.85], [0.36, 6.56, 48.63], [1.37, 2.18, 49.05], [0.76, 3.32, 47.86], [1.83, 4.8, 47.97], [-2.58, 6.12, 48.0], [-1.88, 9.23, 47.84], [-0.8, 4.37, 47.51], [-1.8, 5.75, 46.4], [-0.36, 6.9, 46.45], [1.08, 2.47, 46.26], [1.67, 5.46, 45.28], [-3.08, 6.59, 45.34], [1.95, 2.09, 44.54], [3.17, 3.35, 44.5], [-1.26, 4.78, 44.59], [-0.69, 7.86, 43.68], [0.48, 3.01, 43.67], [-0.48, 4.48, 42.81], [0.82, 5.69, 42.8], [-3.67, 7.19, 42.8], [2.88, 4.29, 41.92], [-1.91, 5.39, 41.91], [-2.86, 6.86, 41.05], [-1.56, 8.08, 41.04], [-0.09, 3.62, 41.05], [0.5, 6.67, 40.16], [1.67, 1.82, 40.16], [0.71, 3.29, 39.29], [2.01, 4.5, 39.29], [-2.48, 6.0, 39.29], [-1.88, 9.05, 38.41], [-0.71, 4.2, 38.4], [-1.67, 5.67, 37.53], [-0.37, 6.88, 37.53], [1.1, 2.43, 37.53], [1.69, 5.48, 36.65], [-3.1, 6.58, 36.64], [1.9, 2.1, 35.78], [3.2, 3.31, 35.77], [-1.29, 4.81, 35.78], [-0.66, 7.83, 34.89], [0.47, 3.01, 34.83], [-0.52, 4.47, 34.02], [0.74, 5.71, 33.95], [-3.72, 7.19, 34.07], [2.98, 4.13, 33.29], [-1.97, 5.34, 33.24], [-2.8, 6.78, 32.18], [-1.5, 8.04, 32.41], [-0.17, 3.73, 32.01], [0.27, 6.77, 31.38], [1.76, 1.96, 31.42], [0.93, 3.3, 30.63], [1.99, 4.69, 30.34], [-2.18, 5.97, 30.72], [-2.61, 3.58, 48.63], [4.35, 5.16, 49.05], [3.73, 6.29, 47.86], [-1.14, 1.82, 47.97], [0.39, 9.1, 48.0], [-4.85, 6.25, 47.84], [2.17, 7.35, 47.51], [1.18, 8.73, 46.4], [-3.34, 3.93, 46.45], [4.06, 5.44, 46.26], [-1.31, 2.48, 45.28], [-0.11, 9.56, 45.34], [4.93, 5.06, 44.54], [0.2, 0.37, 44.5], [1.71, 7.76, 44.59], [-3.67, 4.88, 43.68], [3.45, 5.98, 43.67], [2.5, 7.45, 42.81], [-2.15, 2.72, 42.8], [-0.69, 10.16, 42.8], [-0.1, 1.31, 41.92], [1.07, 8.36, 41.91], [0.12, 9.83, 41.05], [-4.53, 5.1, 41.04], [2.88, 6.59, 41.05], [-2.48, 3.69, 40.16], [4.64, 4.79, 40.16], [3.69, 6.26, 39.29], [-0.96, 1.53, 39.29], [0.5, 8.97, 39.29], [-4.86, 6.07, 38.41], [2.26, 7.17, 38.4], [1.31, 8.64, 37.53], [-3.34, 3.91, 37.53], [4.07, 5.4, 37.53], [-1.29, 2.5, 36.65], [-0.12, 9.55, 36.64], [4.88, 5.07, 35.78], [0.23, 0.34, 35.77], [1.69, 7.78, 35.78], [-3.67, 4.87, 34.89], [3.42, 5.97, 34.87], [2.51, 7.46, 34.0], [-2.14, 2.71, 33.98], [-0.72, 10.19, 34.06], [0.01, 1.22, 33.18], [1.07, 8.4, 33.23], [0.2, 9.85, 32.24], [-4.49, 5.17, 32.32], [2.8, 6.66, 32.18], [-2.62, 3.75, 31.27], [4.66, 4.83, 31.48], [3.55, 5.95, 30.67], [4.53, 7.3, 30.06], [0.7, 9.0, 30.7]], "largest_force_eV_per_A": 0.04}, "notes_on_the_results": {"known_limit": "An outer plane is only partly filled on Cu₂ZnSiTe₄(001) (which keeps Cu of a plane of Cu₂). Such a face's bare levels may be far from a real surface's, and so may the line-up where the crystals hardly bond. The comparison with measurements didn't count these among its partly filled polar planes. Our DFT code often warns that a k-mesh, which is shifted off Γ, lacks the crystal's symmetry. For 107 bulk crystals with that warning, the HSE06 gaps were within 0.1 eV of VASP's. Its effect on the slabs is untested. ", "warnings": ["Alone, the slab of Cu₂ZnSiTe₄ has rearranged, moving an atom of Cu by 1.2 Å. Its bare levels are that slab's, and the work is measured against it."]}, "run_times": ["structure search with the learned potential PET-MAD and D3 (174 atoms): 644 s on 16 vCPUs (AMD EPYC).", "r²SCAN+rVV10 potentials and edges of a bulk crystal in our DFT code, 2 runs (5 to 8 atoms): 4 to 8 s each on 16 vCPUs (AMD EPYC).", "HSE06 band edges of a bulk crystal in our DFT code, 2 runs (5 to 8 atoms): 10 to 17 s each on 16 vCPUs (AMD EPYC).", "r²SCAN+rVV10 relaxation of a slab in our DFT code, 5 runs (64 to 174 atoms): 66 to 511 s each on 16 vCPUs (AMD EPYC, Intel Xeon).", "r²SCAN+rVV10 single point of a slab in our DFT code, 2 runs (174 atoms): 320 to 386 s each on 60 vCPUs (AMD EPYC).", "r²SCAN+rVV10 single point of a slab in our DFT code, 3 runs (64 to 110 atoms): 84 to 112 s each on 16 vCPUs (AMD EPYC)."]}